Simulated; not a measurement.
{"material": "P4/mmm NbRu(101) on I-42m Cu₂HgSiTe₄(001)", "family": "metals on semiconductors and insulators", "design": {"substrate": "Cu2HgSiTe4", "film": "NbRu", "fit": 1}, "method": "One abrupt interface between two stoichiometric slabs in vacuum, at 0 K, with the film strained to the substrate. Indices are on the axes of each space group's standard setting. Each crystal was relaxed beforehand in r²SCAN+rVV10 in VASP. The learned potential PET-MAD ranked its faces and endings, and with D3 chose the arrangement, and but for magnetic metals and some other magnets set the film's thinning and inner displacements and each slab's far face, which DFT holds as they are. r²SCAN+rVV10 in our DFT code (PAW, 480 eV, dipole correction) relaxed up to 6 Å on each side of the interface, and the same atoms of each slab alone, for up to three pairs of endings. The values are those of the pair with the highest work of separation less the cost of its two cuts, which is the potential's less what the bare slabs gain in DFT. Band edges are those of the unstrained bulk crystals in HSE06, plus any spin–orbit shift from r²SCAN in VASP, lined up by the atoms' potentials in each slab's middle, and followed to the interface along any field there.", "check_against_measurements": {"summary": "The barriers were compared with published measurements on 249 pairs, whatever face was measured and with a pair's two barriers related by its measured gap, and were 0.45 eV off for electrons and 0.53 for holes (root mean square), with the largest misses on wide gaps. Their differences between two substrates under one metal beat predicting none, though for electrons only narrowly without the gaps of over 5 eV, but those between two metals on one substrate didn't: they were 0.44 eV off against 0.38, though 70% of those measured at 0.2 eV or more had the right sign. The works were compared with those of 62 pairs, mostly from liquid drops on ceramics or glass and then raised by 28% (the median by which the solid metals' calculated surface energies exceed their liquids' measured surface tensions), and were 0.76 J/m² too high on average, most of all on nitrides, SiC and diamond, and their differences were worse than predicting none (1.04 against 0.54 J/m²). The dipole is unchecked. Where two metals' barriers were calculated to differ by 0.65 eV or more, the measured difference was typically a third of that, so a ranking of metals is the calculation's, and may not hold in real contacts. The 25 electron barriers that were calculated at 0.6 eV or less, with 1.5 eV or more for holes, were 0.5 eV too low on average. About a fifth of the library was added after this comparison: most of its magnets, ordered alloys and semimetals, every crystal of over 24 atoms, and those with Pr, Nd or a noble gas. Eleven electron barriers with those metals, seven of them Cr's, were then 0.77 eV off, or 0.43 without Cr on BN, which was 2.2 eV too low. Three more were stopped unfinished.", "properties": {"electron barrier": {"bar": "missed, with an error in a change of substrate of 0.63 eV, against a bar of 0.40 and 1.31 for predicting no change", "least_change_taken_as_resolved": "0.65 eV"}, "hole barrier": {"bar": "missed, with an error in a change of substrate of 0.80 eV, against a bar of 0.40 and 1.71 for predicting no change", "least_change_taken_as_resolved": "0.8 eV"}}, "failed": {"a barrier's change between two metals on one substrate": "an error of 0.44 eV, against a bar of 0.40 and 0.38 for predicting no change", "work of separation": "an error in a change of 1.04 J/m², against a bar of 0.45 and 0.54 for predicting no change"}}, "warnings": ["Spin–orbit coupling may close or invert Cu₂HgSiTe₄'s gap, which these edges don't allow for, so they may be out by a few tenths of an eV.", "Nothing tests whether the two crystals would react, or whether this interface could be grown. Other faces, endings or oxygen contents can give very different values."], "caution": "Some of these results are doubtful; see the notes after them.", "substrate": {"formula": "Cu2HgSiTe4", "space_group": "I-42m", "lattice_lengths_A": [6.121, 6.121, 11.793], "face": "(001)", "cells_in_the_ending": 1, "outer_planes_before_relaxing": "Cu, Te₂ at 1.4 Å, HgSi at 2.9 Å", "hse06_gap_eV": 0.69, "r2scan_rvv10_gap_without_spin_orbit_coupling_eV": 0.3, "spin_orbit_coupling_included": true, "bare_ionisation_energy_eV": 4.79, "bare_electron_affinity_eV": 4.1}, "film": {"formula": "NbRu", "space_group": "P4/mmm", "lattice_lengths_A": [3.039, 3.039, 3.399], "face": "(101)", "cells_in_the_ending": 1, "outer_planes_before_relaxing": "NbRu, NbRu at 2.3 Å", "note": "The lattice lengths are the unstrained crystal's, and the bare levels the strained film's.", "bare_work_function_eV": 4.45}, "fit": "8 cells of NbRu(101) on 3 of Cu₂HgSiTe₄(001), with [010] along [100], in 112.4 Å² and 192 atoms; the film is strained by +0.7% and +0.7% in the plane and −0.8% along its normal", "values": {"electron_barrier_eV": 0.46, "hole_barrier_eV": 0.23, "work_of_separation_J_per_m2": 2.2, "shortest_distance_across_A": 2.58, "interface_dipole_eV": -0.11}, "standard_errors": {"electron_barrier_eV": 0.2, "hole_barrier_eV": 0.2, "interface_dipole_eV": 0.2}, "definitions": {"electron_barrier_eV": "The substrate's conduction edge less the Fermi level.", "hole_barrier_eV": "The Fermi level less the substrate's valence edge.", "work_of_separation_J_per_m2": "The energy to part the interface into two relaxed slabs, with the film still strained.", "shortest_distance_across_A": "The shortest distance between an atom of the substrate and one of the film.", "interface_dipole_eV": "How far joining raises the film's levels against the substrate's, from where a common vacuum level puts them.", "standard_errors": "Rough allowances for tied endings, a field in a slab, charge in r²SCAN's bands or a semimetal's gap on the k-mesh. They aren't statistical, and leave out the method's own error."}, "search": ["the learned potential PET-MAD, with D3's dispersion, relaxed 32 placings, and has a work of separation of 2.42 J/m² for this one", "Cu₂HgSiTe₄ ends, before relaxing and in one cell of its face, in Cu, Te₂ at 1.4 Å, HgSi at 2.9 Å", "NbRu ends, before relaxing and in one cell of its face, in NbRu, NbRu at 2.3 Å"], "other_endings": [], "bonding": "shortest distance across 2.58 Å (Ru–Cu, the film's atom first); contacts within 1.17 times their covalent radii and 0.7 Å of both atoms' shortest: Ru–Cu 4.4 per nm² at 2.58–2.84 Å, Ru–Te 7.1 per nm² at 2.63–2.81 Å, Nb–Te 10.7 per nm² at 2.77–3.16 Å, Nb–Cu 5.3 per nm² at 2.84–3.22 Å, Nb–Hg 2.7 per nm² at 2.98–3.13 Å", "structure": {"cell_A": [[6.121, 0.0, 0.0], [0.0, 18.364, 0.0], [0.0, 0.0, 48.0]], "symbols": "Cu Te Te Hg Si Te Te Cu Cu Te Te Hg Si Te Te Cu Cu Te Te Hg Si Te Te Cu Cu Te Te Hg Si Te Te Cu Cu Te Te Hg Si Te Te Cu Cu Te Te Hg Si Te Te Cu Cu Te Te Hg Si Te Te Cu Cu Te Te Hg Si Te Te Cu Cu Te Te Hg Si Te Te Cu Cu Te Te Hg Si Te Te Cu Cu Te Te Hg Si Te Te Cu Cu Te Te Hg Si Te Te Cu Nb Ru Nb Ru Nb Ru Nb Ru Nb Ru Nb Ru Nb Ru Nb Ru Nb Ru Nb Ru Nb Ru Nb Ru Nb Ru Nb Ru Nb Ru Nb Ru Nb Ru Nb Ru Nb Ru Nb Ru Nb Ru Nb Ru Nb Ru Nb Ru Nb Ru Nb Ru Nb Ru Nb Ru Nb Ru Nb Ru Nb Ru Nb Ru Nb Ru Nb Ru Nb Ru Nb Ru Nb Ru Nb Ru Nb Ru Nb Ru Nb Ru Nb Ru Nb Ru Nb Ru Nb Ru Nb Ru Nb Ru Nb Ru", "substrate_atoms": 96, "positions_from_the_learned_potential_A": [[3.06, 0.05, 6.69], [1.2, 4.62, 6.72], [4.97, 1.53, 6.72], [3.05, 3.05, 8.21], [6.12, 18.36, 8.38], [4.69, 4.71, 9.93], [1.43, 1.41, 9.94], [6.12, 3.06, 11.28], [3.06, 6.12, 11.28], [4.46, 1.66, 12.64], [1.66, 4.46, 12.64], [0.0, 0.0, 14.23], [3.06, 3.06, 14.23], [1.66, 1.66, 15.83], [4.46, 4.46, 15.83], [3.06, 0.0, 17.18], [0.0, 3.06, 17.18], [1.4, 4.72, 18.53], [4.72, 1.4, 18.53], [3.06, 3.06, 20.13], [0.0, 0.0, 20.13], [4.72, 4.72, 21.73], [1.4, 1.4, 21.73], [6.12, 3.06, 23.08], [3.06, 6.12, 23.08], [4.76, 1.05, 24.67], [1.92, 4.24, 24.41], [3.46, 18.1, 27.02], [4.34, 3.5, 24.76], [0.48, 1.69, 27.99], [1.6, 5.41, 27.9], [3.19, 1.98, 28.27], [3.06, 6.17, 6.69], [1.2, 10.75, 6.72], [4.97, 7.65, 6.72], [3.05, 9.17, 8.21], [6.12, 6.12, 8.38], [4.69, 10.83, 9.93], [1.43, 7.53, 9.94], [6.12, 9.18, 11.28], [3.06, 12.24, 11.28], [4.46, 7.78, 12.64], [1.66, 10.58, 12.64], [0.0, 6.12, 14.23], [3.06, 9.18, 14.23], [1.66, 7.78, 15.83], [4.46, 10.58, 15.83], [3.06, 6.12, 17.18], [0.0, 9.18, 17.18], [1.4, 10.84, 18.53], [4.72, 7.52, 18.53], [3.06, 9.18, 20.13], [0.0, 6.12, 20.13], [4.72, 10.84, 21.73], [1.4, 7.52, 21.73], [6.12, 9.18, 23.08], [3.06, 12.24, 23.08], [4.69, 7.49, 24.4], [1.73, 10.57, 24.42], [4.52, 4.11, 27.23], [3.92, 9.65, 25.31], [4.73, 7.42, 27.9], [1.59, 9.97, 27.9], [4.36, 9.92, 27.62], [3.06, 12.29, 6.69], [1.2, 16.87, 6.72], [4.97, 13.77, 6.72], [3.05, 15.29, 8.21], [6.12, 12.24, 8.38], [4.69, 16.95, 9.93], [1.43, 13.65, 9.94], [6.12, 15.3, 11.28], [3.06, 18.36, 11.28], [4.46, 13.9, 12.64], [1.66, 16.71, 12.64], [0.0, 12.24, 14.23], [3.06, 15.3, 14.23], [1.66, 13.9, 15.83], [4.46, 16.71, 15.83], [3.06, 12.24, 17.18], [0.0, 15.3, 17.18], [1.4, 16.96, 18.53], [4.72, 13.64, 18.53], [3.06, 15.3, 20.13], [0.0, 12.24, 20.13], [4.72, 16.96, 21.73], [1.4, 13.64, 21.73], [6.12, 15.3, 23.08], [3.06, 18.36, 23.08], [4.6, 13.8, 24.49], [1.56, 16.75, 24.51], [1.61, 13.26, 27.01], [2.99, 15.17, 25.87], [4.7, 12.42, 27.81], [0.05, 15.97, 28.04], [3.24, 15.75, 28.11], [0.1, 15.1, 41.31], [1.64, 17.37, 41.09], [0.1, 17.39, 39.04], [1.63, 15.08, 39.11], [0.1, 15.16, 36.8], [1.63, 17.46, 36.8], [0.11, 17.96, 34.66], [1.64, 15.68, 34.47], [0.11, 15.71, 32.37], [1.65, 18.02, 32.29], [0.11, 18.04, 29.93], [1.65, 15.76, 30.28], [0.1, 10.5, 41.31], [1.64, 12.78, 41.09], [0.1, 12.8, 39.04], [1.63, 10.49, 39.11], [0.1, 10.57, 36.8], [1.63, 12.86, 36.8], [0.09, 13.35, 34.63], [1.62, 11.13, 34.4], [0.1, 11.13, 32.2], [1.62, 13.46, 32.28], [0.15, 13.52, 29.83], [1.63, 11.35, 30.19], [0.1, 5.91, 41.31], [1.64, 8.19, 41.09], [0.1, 8.21, 39.04], [1.63, 5.9, 39.11], [0.1, 5.98, 36.8], [1.63, 8.27, 36.8], [0.09, 8.83, 34.63], [1.62, 6.54, 34.47], [0.1, 6.52, 32.32], [1.61, 8.85, 32.3], [0.07, 8.77, 29.88], [1.61, 6.61, 30.31], [0.1, 1.32, 41.31], [1.64, 3.6, 41.09], [0.1, 3.62, 39.04], [1.63, 1.31, 39.11], [0.1, 1.39, 36.8], [1.63, 3.68, 36.8], [0.11, 4.22, 34.66], [1.64, 1.92, 34.49], [0.12, 1.95, 32.4], [1.64, 4.25, 32.3], [0.07, 4.16, 29.84], [1.65, 1.98, 30.38], [3.16, 15.1, 41.31], [4.7, 17.37, 41.09], [3.16, 17.39, 39.04], [4.69, 15.08, 39.11], [3.16, 15.16, 36.8], [4.69, 17.46, 36.8], [3.17, 17.96, 34.66], [4.7, 15.67, 34.47], [3.16, 15.72, 32.36], [4.69, 18.01, 32.3], [3.18, 18.04, 29.98], [4.7, 15.78, 30.3], [3.16, 10.5, 41.31], [4.7, 12.78, 41.09], [3.16, 12.8, 39.04], [4.69, 10.49, 39.11], [3.16, 10.57, 36.8], [4.69, 12.86, 36.8], [3.16, 13.35, 34.63], [4.69, 11.13, 34.38], [3.15, 11.12, 32.21], [4.68, 13.42, 32.2], [3.15, 13.5, 29.92], [4.68, 11.03, 30.17], [3.16, 5.91, 41.31], [4.7, 8.19, 41.09], [3.16, 8.21, 39.04], [4.69, 5.9, 39.11], [3.16, 5.98, 36.8], [4.69, 8.27, 36.8], [3.15, 8.83, 34.64], [4.69, 6.55, 34.46], [3.15, 6.53, 32.33], [4.68, 8.83, 32.27], [3.13, 8.75, 29.9], [4.68, 6.36, 30.34], [3.16, 1.32, 41.31], [4.7, 3.6, 41.09], [3.16, 3.62, 39.04], [4.69, 1.31, 39.11], [3.16, 1.39, 36.8], [4.69, 3.68, 36.8], [3.17, 4.22, 34.66], [4.7, 1.92, 34.49], [3.2, 1.96, 32.38], [4.7, 4.22, 32.34], [3.18, 4.23, 29.93], [4.73, 1.92, 30.33]], "relaxed_positions_A": [[3.06, 0.05, 6.69], [1.2, 4.62, 6.72], [4.97, 1.53, 6.72], [3.05, 3.05, 8.21], [6.12, 18.36, 8.38], [4.69, 4.71, 9.93], [1.43, 1.41, 9.94], [6.12, 3.06, 11.28], [3.06, 6.12, 11.28], [4.46, 1.66, 12.64], [1.66, 4.46, 12.64], [0.0, 0.0, 14.23], [3.06, 3.06, 14.23], [1.66, 1.66, 15.83], [4.46, 4.46, 15.83], [3.06, 0.0, 17.18], [0.0, 3.06, 17.18], [1.4, 4.72, 18.53], [4.72, 1.4, 18.53], [3.06, 3.06, 20.13], [0.0, 0.0, 20.13], [4.72, 4.72, 21.73], [1.4, 1.4, 21.73], [6.12, 3.06, 23.08], [3.06, 6.12, 23.08], [4.79, 1.16, 24.58], [1.89, 4.28, 24.44], [3.06, 18.06, 26.96], [4.28, 3.57, 24.85], [0.32, 1.66, 28.03], [1.58, 5.45, 27.93], [3.23, 1.94, 28.24], [3.06, 6.17, 6.69], [1.2, 10.75, 6.72], [4.97, 7.65, 6.72], [3.05, 9.17, 8.21], [6.12, 6.12, 8.38], [4.69, 10.83, 9.93], [1.43, 7.53, 9.94], [6.12, 9.18, 11.28], [3.06, 12.24, 11.28], [4.46, 7.78, 12.64], [1.66, 10.58, 12.64], [0.0, 6.12, 14.23], [3.06, 9.18, 14.23], [1.66, 7.78, 15.83], [4.46, 10.58, 15.83], [3.06, 6.12, 17.18], [0.0, 9.18, 17.18], [1.4, 10.84, 18.53], [4.72, 7.52, 18.53], [3.06, 9.18, 20.13], [0.0, 6.12, 20.13], [4.72, 10.84, 21.73], [1.4, 7.52, 21.73], [6.12, 9.18, 23.08], [3.06, 12.24, 23.08], [4.67, 7.54, 24.41], [1.72, 10.52, 24.4], [4.5, 4.24, 27.29], [3.95, 9.7, 25.35], [4.72, 7.53, 27.94], [1.58, 10.16, 27.97], [4.26, 10.02, 27.62], [3.06, 12.29, 6.69], [1.2, 16.87, 6.72], [4.97, 13.77, 6.72], [3.05, 15.29, 8.21], [6.12, 12.24, 8.38], [4.69, 16.95, 9.93], [1.43, 13.65, 9.94], [6.12, 15.3, 11.28], [3.06, 18.36, 11.28], [4.46, 13.9, 12.64], [1.66, 16.71, 12.64], [0.0, 12.24, 14.23], [3.06, 15.3, 14.23], [1.66, 13.9, 15.83], [4.46, 16.71, 15.83], [3.06, 12.24, 17.18], [0.0, 15.3, 17.18], [1.4, 16.96, 18.53], [4.72, 13.64, 18.53], [3.06, 15.3, 20.13], [0.0, 12.24, 20.13], [4.72, 16.96, 21.73], [1.4, 13.64, 21.73], [6.12, 15.3, 23.08], [3.06, 18.36, 23.08], [4.59, 13.82, 24.47], [1.64, 16.75, 24.54], [1.2, 13.14, 25.75], [2.89, 15.02, 25.98], [4.66, 12.51, 27.93], [0.1, 15.87, 28.09], [3.25, 15.7, 28.16], [0.12, 15.05, 41.33], [1.66, 17.32, 41.11], [0.12, 17.34, 39.06], [1.65, 15.03, 39.13], [0.12, 15.11, 36.82], [1.65, 17.41, 36.82], [0.13, 18.02, 34.7], [1.66, 15.71, 34.52], [0.13, 15.78, 32.46], [1.67, 18.07, 32.27], [0.14, 18.02, 30.01], [1.67, 15.78, 30.31], [0.12, 10.45, 41.33], [1.66, 12.73, 41.11], [0.12, 12.75, 39.06], [1.65, 10.44, 39.13], [0.12, 10.52, 36.82], [1.65, 12.81, 36.82], [0.12, 13.35, 34.67], [1.64, 11.1, 34.44], [0.11, 11.15, 32.28], [1.65, 13.53, 32.35], [0.12, 13.56, 29.97], [1.63, 11.46, 30.27], [0.12, 5.86, 41.33], [1.66, 8.14, 41.11], [0.12, 8.16, 39.06], [1.65, 5.85, 39.13], [0.12, 5.93, 36.82], [1.65, 8.22, 36.82], [0.11, 8.81, 34.65], [1.64, 6.51, 34.44], [0.1, 6.57, 32.31], [1.63, 8.89, 32.31], [0.08, 8.86, 29.91], [1.62, 6.72, 30.28], [0.12, 1.27, 41.33], [1.66, 3.55, 41.11], [0.12, 3.57, 39.06], [1.65, 1.26, 39.13], [0.12, 1.34, 36.82], [1.65, 3.63, 36.82], [0.13, 4.25, 34.67], [1.66, 1.94, 34.47], [0.14, 2.0, 32.42], [1.65, 4.27, 32.26], [0.1, 4.2, 29.91], [1.68, 1.94, 30.31], [3.18, 15.05, 41.33], [4.72, 17.32, 41.11], [3.18, 17.34, 39.06], [4.71, 15.03, 39.13], [3.18, 15.11, 36.82], [4.71, 17.41, 36.82], [3.19, 18.02, 34.7], [4.72, 15.7, 34.51], [3.19, 15.78, 32.47], [4.72, 18.08, 32.28], [3.21, 18.05, 30.02], [4.72, 15.82, 30.33], [3.18, 10.45, 41.33], [4.72, 12.73, 41.11], [3.18, 12.75, 39.06], [4.71, 10.44, 39.13], [3.18, 10.52, 36.82], [4.71, 12.81, 36.82], [3.18, 13.35, 34.67], [4.7, 11.12, 34.42], [3.17, 11.14, 32.29], [4.71, 13.49, 32.27], [3.17, 13.54, 30.05], [4.68, 11.02, 30.24], [3.18, 5.86, 41.33], [4.72, 8.14, 41.11], [3.18, 8.16, 39.06], [4.71, 5.85, 39.13], [3.18, 5.93, 36.82], [4.71, 8.22, 36.82], [3.17, 8.8, 34.65], [4.7, 6.53, 34.44], [3.16, 6.57, 32.31], [4.7, 8.85, 32.29], [3.13, 8.84, 29.94], [4.69, 6.33, 30.3], [3.18, 1.27, 41.33], [4.72, 3.55, 41.11], [3.18, 3.57, 39.06], [4.71, 1.26, 39.13], [3.18, 1.34, 36.82], [4.71, 3.63, 36.82], [3.18, 4.25, 34.68], [4.72, 1.94, 34.48], [3.2, 2.02, 32.41], [4.72, 4.23, 32.32], [3.17, 4.23, 29.95], [4.8, 1.94, 30.29]], "largest_force_eV_per_A": 0.033}, "notes_on_the_results": {"known_limit": "An outer plane is only partly filled on Cu₂HgSiTe₄(001) (which keeps Cu of a plane of Cu₂). Such a face's bare levels may be far from a real surface's, and so may the line-up where the crystals hardly bond. The crystals have begun to react or mix, which the values include, where atoms have lost at least half of their shortest bonds to their own crystal and are bonded to the other: 1 Te of Cu₂HgSiTe₄ (from Cu to Ru), 1 Te of Cu₂HgSiTe₄ (from Hg to Ru) and 2 Te of Cu₂HgSiTe₄ (from Si to Ru). Against measurements of liquid metals on crystals with a gap, this method's works of separation did worse than predicting no change. They are those of ideal, clean faces, and can be many times the measured ones, above all on diamond, SiC and nitrides. Our DFT code often warns that a k-mesh, which is shifted off Γ, lacks the crystal's symmetry. For 107 bulk crystals with that warning, the HSE06 gaps were within 0.1 eV of VASP's. Its effect on the slabs is untested. ", "warnings": ["The Fermi level has reached r²SCAN's own valence band, whose carriers hold it back, so the barriers are less sure. The edges are read just behind the relaxed atoms.", "The joined cell has rearranged, moving an atom of Te in Cu₂HgSiTe₄ by 4.8 Å, and another search could end elsewhere.", "Alone, the slab of Cu₂HgSiTe₄ has rearranged, moving an atom of Cu by 1.3 Å. Its bare levels are that slab's, and the work is measured against it."]}, "run_times": ["structure search with the learned potential PET-MAD and D3 (192 atoms): 354 s on 16 vCPUs (Intel Xeon).", "r²SCAN+rVV10 potentials and edges of a bulk crystal in our DFT code (8 atoms): 10 s on 16 vCPUs (AMD EPYC).", "HSE06 band edges of a bulk crystal in our DFT code (8 atoms): 24 s on 16 vCPUs (AMD EPYC).", "r²SCAN+rVV10 relaxation of a slab in our DFT code (192 atoms): 2,928 s on 60 vCPUs (AMD EPYC).", "r²SCAN+rVV10 single point of a slab in our DFT code (192 atoms): 353 s on 60 vCPUs (AMD EPYC).", "r²SCAN+rVV10 relaxation of a slab in our DFT code, 2 runs (96 atoms): 235 to 820 s each on 16 vCPUs (AMD EPYC, Intel Xeon).", "r²SCAN+rVV10 single point of a slab in our DFT code, 2 runs (96 atoms): 140 to 144 s each on 16 vCPUs (AMD EPYC, Intel Xeon)."]}